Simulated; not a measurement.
{"series": "Adsorption of NHx on amorphous SiO₂ with 4.1 F per nm²", "what_changes": "the number of H", "about": "These values are gathered from the members' own records, and the series may have further members that aren't given here. A pair of members is compared in the methods that have both. The methods disagree on it if two put it in opposite orders, each by more than any stated margin, and it's otherwise too close to tell if one is within that margin. Signs are counted likewise. A percentage is null where the mean size is within the margin. Agreement between methods doesn't show that they're right.", "quantities": [{"quantity": "adsorption energy, in eV", "methods_and_checks": ["Plane-wave PAW DFT, with one adsorbate in a periodic slab's cell. A learned potential proposed the poses, r²SCAN+rVV10 relaxed the best, and the other functionals took its lowest structure, which they relaxed again on metals and left as it was elsewhere, so another form may be lower in them. Each value is for the lowest structure found in which the adsorbate stays whole, counted from the clean slab and the free adsorbate, and is negative for binding. A member that reacted in every start, or in effect in its lowest structure, is missing. Reactions weren't searched for and no barrier was calculated, so a member with no remark on a lower product may be only metastable too. Members can also differ in their cell, as each one's coverage shows, and unlike surfaces in their slab's thickness and in how fully they're ended."], "members": [{"member": "N", "note": "0.7 per nm²; N bonded to the surface's Si at 1.77 Å, with 1 Si–O bond of the slab opened, reaching below the outermost atoms; counted from a metastable form of the clean slab; its class is unchecked against measurements; its own record has a doubt", "r²SCAN+rVV10": -0.77, "rev-vdW-DF2": -1.15, "RPBE-D3": -1.04, "HSE06-D3": -0.86, "ωB97M-V": -0.68}, {"member": "NH2", "note": "0.7 per nm²; N bonded to the surface's Si at 1.97 Å, hydrogen-bonded; counted from a metastable form of the clean slab; its class is unchecked against measurements", "r²SCAN+rVV10": -0.43, "rev-vdW-DF2": -0.44, "RPBE-D3": -0.28, "HSE06-D3": -0.36, "ωB97M-V": -0.32}, {"member": "NH3", "note": "0.7 per nm²; N bonded to the surface's Si at 2.03 Å, hydrogen-bonded; counted from a metastable form of the clean slab; its class is unchecked against measurements", "r²SCAN+rVV10": -0.6, "rev-vdW-DF2": -0.55, "RPBE-D3": -0.45, "HSE06-D3": -0.58, "ωB97M-V": -0.57}], "agreement": {"margin": 0.05, "all methods": {"on_each_member's_sign": {"agree": 3, "disagree": 0}, "on_each_pair's_order": {"agree": 3, "disagree": 0}}, "rev-vdW-DF2 against r²SCAN+rVV10": {"on_each_member's_sign": {"agree": 3, "disagree": 0}, "on_each_pair's_order": {"agree": 3, "disagree": 0}, "mean_difference": -0.113, "mean_absolute_difference_as_percent_of_the_mean_size": 24.4, "mean_absolute_difference_in_changes_between_members_as_percent_of_their_mean_size": 126.5}, "RPBE-D3 against r²SCAN+rVV10": {"on_each_member's_sign": {"agree": 3, "disagree": 0}, "on_each_pair's_order": {"agree": 3, "disagree": 0}, "mean_difference": 0.01, "mean_absolute_difference_as_percent_of_the_mean_size": 31.7, "mean_absolute_difference_in_changes_between_members_as_percent_of_their_mean_size": 123.5}, "HSE06-D3 against r²SCAN+rVV10": {"on_each_member's_sign": {"agree": 3, "disagree": 0}, "on_each_pair's_order": {"agree": 3, "disagree": 0}, "mean_difference": 0.0, "mean_absolute_difference_as_percent_of_the_mean_size": 10.0, "mean_absolute_difference_in_changes_between_members_as_percent_of_their_mean_size": 47.1}, "ωB97M-V against r²SCAN+rVV10": {"on_each_member's_sign": {"agree": 3, "disagree": 0}, "on_each_pair's_order": {"agree": 3, "disagree": 0}, "mean_difference": 0.0767, "mean_absolute_difference_as_percent_of_the_mean_size": 12.8, "mean_absolute_difference_in_changes_between_members_as_percent_of_their_mean_size": 23.5}}}]}